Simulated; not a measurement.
{"material": "Fm-3m YSb(100) on Pnma GeS(100)", "family": "metals on semiconductors and insulators", "design": {"substrate": "GeS", "film": "YSb", "fit": 1}, "method": "One abrupt interface between two stoichiometric slabs in vacuum, at 0 K, with the film strained to the substrate. Indices are on the axes of each space group's standard setting. Each crystal was relaxed beforehand in r²SCAN+rVV10 in VASP. The learned potential PET-MAD ranked its faces and endings, and with D3 chose the arrangement, and but for magnetic metals and some other magnets set the film's thinning and inner displacements and each slab's far face, which DFT holds as they are. r²SCAN+rVV10 in our DFT code (PAW, 480 eV, dipole correction) relaxed up to 6 Å on each side of the interface, and the same atoms of each slab alone, for up to three pairs of endings. The values are those of the pair with the highest work of separation less the cost of its two cuts, which is the potential's less what the bare slabs gain in DFT. Band edges are those of the unstrained bulk crystals in HSE06, plus any spin–orbit shift from r²SCAN in VASP, lined up by the atoms' potentials in each slab's middle, and followed to the interface along any field there.", "check_against_measurements": {"summary": "The barriers were compared with published measurements on 249 pairs, whatever face was measured and with a pair's two barriers related by its measured gap, and were 0.45 eV off for electrons and 0.53 for holes (root mean square), with the largest misses on wide gaps. Their differences between two substrates under one metal beat predicting none, though for electrons only narrowly without the gaps of over 5 eV, but those between two metals on one substrate didn't: they were 0.44 eV off against 0.38, though 70% of those measured at 0.2 eV or more had the right sign. The works were compared with those of 62 pairs, mostly from liquid drops on ceramics or glass and then raised by 28% (the median by which the solid metals' calculated surface energies exceed their liquids' measured surface tensions), and were 0.76 J/m² too high on average, most of all on nitrides, SiC and diamond, and their differences were worse than predicting none (1.04 against 0.54 J/m²). The dipole is unchecked. Where two metals' barriers were calculated to differ by 0.65 eV or more, the measured difference was typically a third of that, so a ranking of metals is the calculation's, and may not hold in real contacts. The 25 electron barriers that were calculated at 0.6 eV or less, with 1.5 eV or more for holes, were 0.5 eV too low on average. About a fifth of the library was added after this comparison: most of its magnets, ordered alloys and semimetals, every crystal of over 24 atoms, and those with Pr, Nd or a noble gas. Eleven electron barriers with those metals, seven of them Cr's, were then 0.77 eV off, or 0.43 without Cr on BN, which was 2.2 eV too low. Three more were stopped unfinished.", "properties": {"electron barrier": {"bar": "missed, with an error in a change of substrate of 0.63 eV, against a bar of 0.40 and 1.31 for predicting no change", "least_change_taken_as_resolved": "0.65 eV"}, "hole barrier": {"bar": "missed, with an error in a change of substrate of 0.80 eV, against a bar of 0.40 and 1.71 for predicting no change", "least_change_taken_as_resolved": "0.8 eV"}}, "failed": {"a barrier's change between two metals on one substrate": "an error of 0.44 eV, against a bar of 0.40 and 0.38 for predicting no change", "work of separation": "an error in a change of 1.04 J/m², against a bar of 0.45 and 0.54 for predicting no change"}}, "known_limit": "Against measurements of liquid metals on crystals with a gap, this method's works of separation did worse than predicting no change. They are those of ideal, clean faces, and can be many times the measured ones, above all on diamond, SiC and nitrides.", "warnings": ["Nothing tests how far the two crystals would react in time, or whether this interface could be grown. Other faces, endings or oxygen contents can give very different values."], "caution": "Some of these results are doubtful; see the notes after them.", "substrate": {"formula": "GeS", "space_group": "Pnma", "lattice_lengths_A": [10.519, 3.602, 4.409], "face": "(100)", "cells_in_the_ending": 1, "outer_planes_before_relaxing": "GeS, GeS at 2.5 Å", "on_the_relaxed_bare_face": "each element's outermost atom lies at a depth of 0.0 Å for Ge and 0.3 Å for S", "hse06_gap_eV": 1.69, "r2scan_rvv10_gap_without_spin_orbit_coupling_eV": 1.3, "spin_orbit_coupling_included": true, "bare_ionisation_energy_eV": 5.16, "bare_electron_affinity_eV": 3.47}, "film": {"formula": "YSb", "space_group": "Fm-3m", "lattice_lengths_A": [6.192, 6.192, 6.192], "face": "(100)", "cells_in_the_ending": 1, "outer_planes_before_relaxing": "YSb, YSb at 3.1 Å", "on_the_relaxed_bare_face": "each element's outermost atom lies at a depth of 0.0 Å for Sb and 0.2 Å for Y", "note": "The lattice lengths are the unstrained crystal's, and the bare levels the strained film's.", "bare_work_function_eV": 4.08}, "fit": "4 cells of YSb(100) on 5 of GeS(100), with [011] along [001], in 79.4 Å² and 132 atoms; the film is strained by +2.8% and +0.7% in the plane and −0.3% along its normal", "values": {"electron_barrier_eV": 0.86, "hole_barrier_eV": 0.83, "work_of_separation_J_per_m2": 0.59, "shortest_distance_across_A": 2.81, "interface_dipole_eV": -0.25}, "standard_errors": {}, "definitions": {"electron_barrier_eV": "The substrate's conduction edge less the Fermi level.", "hole_barrier_eV": "The Fermi level less the substrate's valence edge.", "work_of_separation_J_per_m2": "The energy to part the interface into two relaxed slabs, with the film still strained.", "shortest_distance_across_A": "The shortest distance between an atom of the substrate and one of the film.", "interface_dipole_eV": "How far joining raises the film's levels against the substrate's, from where a common vacuum level puts them."}, "search": ["the learned potential PET-MAD, with D3's dispersion, relaxed 32 placings, and has a work of separation of 0.58 J/m² for this one", "GeS ends, before relaxing and in one cell of its face, in GeS, GeS at 2.5 Å", "YSb ends, before relaxing and in one cell of its face, in YSb, YSb at 3.1 Å"], "other_endings": [], "bonding": "shortest distance across 2.81 Å (Y–S, the film's atom first); contacts within 1.17 times their covalent radii and 0.7 Å of both atoms' shortest: Y–S 3.8 per nm² at 2.81–3.05 Å, Sb–Ge 2.5 per nm² at 2.82–2.84 Å, Y–Ge 1.3 per nm² at 3.56 Å", "structure": {"cell_A": [[0.0, 4.409, 0.0], [-18.01, 0.0, 0.0], [0.0, 0.0, 50.4]], "symbols": "Ge S S Ge Ge S S Ge Ge S S Ge Ge S S Ge Ge S S Ge Ge S S Ge Ge S S Ge Ge S S Ge Ge S S Ge Ge S S Ge Ge S S Ge Ge S S Ge Ge S S Ge Ge S S Ge Ge S S Ge Ge S S Ge Ge S S Ge Ge S S Ge Ge S S Ge Ge S S Ge Ge S S Ge Ge S S Ge Ge S S Ge Ge S S Ge Ge S S Ge Y Sb Y Sb Y Sb Y Sb Y Sb Y Sb Y Sb Y Sb Y Sb Y Sb Y Sb Y Sb Y Sb Y Sb Y Sb Y Sb", "substrate_atoms": 100, "positions_from_the_learned_potential_A": [[-11.71, 2.65, 7.13], [-13.51, 4.25, 7.44], [-11.7, 2.06, 9.47], [-13.5, 0.46, 9.78], [-11.71, 3.83, 12.5], [-13.51, 2.24, 12.79], [-11.71, 0.03, 14.86], [-13.51, 1.63, 15.16], [-11.71, 2.78, 17.76], [-13.51, 4.38, 18.05], [-11.71, 2.17, 20.12], [-13.51, 0.58, 20.42], [-11.71, 3.83, 23.02], [-13.51, 2.24, 23.31], [-11.71, 0.03, 25.38], [-13.51, 1.63, 25.68], [-11.71, 2.92, 28.39], [-13.5, 0.04, 28.57], [-11.69, 2.4, 31.2], [-13.5, 0.67, 31.25], [-8.11, 2.65, 7.13], [-9.9, 4.25, 7.44], [-8.1, 2.06, 9.47], [-9.9, 0.46, 9.78], [-8.1, 3.83, 12.5], [-9.91, 2.24, 12.79], [-8.1, 0.03, 14.86], [-9.91, 1.63, 15.16], [-8.1, 2.78, 17.76], [-9.91, 4.38, 18.05], [-8.1, 2.17, 20.12], [-9.91, 0.58, 20.42], [-8.1, 3.83, 23.02], [-9.91, 2.24, 23.31], [-8.1, 0.03, 25.38], [-9.91, 1.63, 25.68], [-8.16, 2.84, 28.41], [-9.91, 0.03, 28.56], [-8.0, 2.25, 30.98], [-9.88, 0.65, 31.23], [-4.5, 2.65, 7.13], [-6.3, 4.25, 7.44], [-4.5, 2.06, 9.47], [-6.3, 0.46, 9.78], [-4.5, 3.83, 12.5], [-6.3, 2.24, 12.79], [-4.5, 0.03, 14.86], [-6.3, 1.63, 15.16], [-4.5, 2.78, 17.76], [-6.3, 4.38, 18.05], [-4.5, 2.17, 20.12], [-6.3, 0.58, 20.42], [-4.5, 3.83, 23.02], [-6.3, 2.24, 23.31], [-4.5, 0.03, 25.38], [-6.3, 1.63, 25.68], [-4.54, 2.73, 28.32], [-6.31, 4.38, 28.65], [-4.48, 2.08, 30.72], [-6.28, 0.5, 31.06], [-0.9, 2.65, 7.13], [-2.7, 4.25, 7.44], [-0.9, 2.06, 9.47], [-2.7, 0.46, 9.78], [-0.9, 3.83, 12.5], [-2.7, 2.24, 12.79], [-0.9, 0.03, 14.86], [-2.7, 1.63, 15.16], [-0.9, 2.78, 17.76], [-2.7, 4.38, 18.05], [-0.9, 2.17, 20.12], [-2.7, 0.58, 20.42], [-0.9, 3.83, 23.02], [-2.7, 2.24, 23.31], [-0.9, 0.03, 25.38], [-2.7, 1.63, 25.68], [-0.86, 2.74, 28.33], [-2.7, 4.31, 28.65], [-0.94, 2.11, 30.75], [-2.7, 0.46, 30.99], [-15.31, 2.65, 7.13], [-17.11, 4.25, 7.44], [-15.31, 2.06, 9.47], [-17.11, 0.46, 9.78], [-15.31, 3.83, 12.5], [-17.11, 2.24, 12.79], [-15.31, 0.03, 14.86], [-17.11, 1.63, 15.16], [-15.31, 2.78, 17.76], [-17.11, 4.38, 18.05], [-15.31, 2.17, 20.12], [-17.11, 0.58, 20.42], [-15.31, 3.83, 23.02], [-17.11, 2.24, 23.31], [-15.31, 0.03, 25.38], [-17.11, 1.63, 25.68], [-15.26, 2.86, 28.43], [-17.11, 4.39, 28.64], [-15.4, 2.27, 31.04], [-17.15, 0.52, 31.1], [-0.36, 0.72, 43.04], [-2.61, 2.93, 43.27], [-2.61, 2.93, 40.13], [-0.36, 0.72, 40.06], [-0.35, 0.73, 37.0], [-2.61, 2.95, 36.99], [-2.62, 3.08, 33.86], [-0.37, 0.8, 33.95], [-13.87, 0.72, 43.04], [-16.12, 2.93, 43.27], [-16.11, 2.93, 40.13], [-13.87, 0.72, 40.06], [-13.87, 0.71, 37.05], [-16.11, 2.93, 37.0], [-16.14, 2.96, 33.84], [-13.88, 0.66, 34.04], [-9.37, 0.72, 43.04], [-11.62, 2.93, 43.27], [-11.61, 2.93, 40.13], [-9.36, 0.72, 40.06], [-9.36, 0.71, 37.04], [-11.62, 2.91, 37.07], [-11.63, 2.82, 33.99], [-9.37, 0.67, 34.01], [-4.87, 0.72, 43.04], [-7.12, 2.93, 43.27], [-7.11, 2.93, 40.13], [-4.86, 0.72, 40.06], [-4.88, 0.74, 37.0], [-7.12, 2.93, 36.98], [-7.1, 3.01, 33.79], [-4.86, 0.81, 33.95]], "relaxed_positions_A": [[-11.71, 2.65, 7.13], [-13.51, 4.25, 7.44], [-11.7, 2.06, 9.47], [-13.5, 0.46, 9.78], [-11.71, 3.83, 12.5], [-13.51, 2.24, 12.79], [-11.71, 0.03, 14.86], [-13.51, 1.63, 15.16], [-11.71, 2.78, 17.76], [-13.51, 4.38, 18.05], [-11.71, 2.17, 20.12], [-13.51, 0.58, 20.42], [-11.71, 3.83, 23.02], [-13.51, 2.24, 23.31], [-11.71, 0.03, 25.38], [-13.51, 1.63, 25.68], [-11.71, 2.98, 28.38], [-13.51, 0.09, 28.56], [-11.69, 2.47, 31.21], [-13.51, 0.77, 31.23], [-8.11, 2.65, 7.13], [-9.9, 4.25, 7.44], [-8.1, 2.06, 9.47], [-9.9, 0.46, 9.78], [-8.1, 3.83, 12.5], [-9.91, 2.24, 12.79], [-8.1, 0.03, 14.86], [-9.91, 1.63, 15.16], [-8.1, 2.78, 17.76], [-9.91, 4.38, 18.05], [-8.1, 2.17, 20.12], [-9.91, 0.58, 20.42], [-8.1, 3.83, 23.02], [-9.91, 2.24, 23.31], [-8.1, 0.03, 25.38], [-9.91, 1.63, 25.68], [-8.17, 2.89, 28.42], [-9.91, 0.09, 28.56], [-8.01, 2.32, 30.99], [-9.9, 0.74, 31.2], [-4.5, 2.65, 7.13], [-6.3, 4.25, 7.44], [-4.5, 2.06, 9.47], [-6.3, 0.46, 9.78], [-4.5, 3.83, 12.5], [-6.3, 2.24, 12.79], [-4.5, 0.03, 14.86], [-6.3, 1.63, 15.16], [-4.5, 2.78, 17.76], [-6.3, 4.38, 18.05], [-4.5, 2.17, 20.12], [-6.3, 0.58, 20.42], [-4.5, 3.83, 23.02], [-6.3, 2.24, 23.31], [-4.5, 0.03, 25.38], [-6.3, 1.63, 25.68], [-4.53, 2.8, 28.28], [-6.31, 4.44, 28.57], [-4.47, 2.17, 30.68], [-6.28, 0.57, 30.98], [-0.9, 2.65, 7.13], [-2.7, 4.25, 7.44], [-0.9, 2.06, 9.47], [-2.7, 0.46, 9.78], [-0.9, 3.83, 12.5], [-2.7, 2.24, 12.79], [-0.9, 0.03, 14.86], [-2.7, 1.63, 15.16], [-0.9, 2.78, 17.76], [-2.7, 4.38, 18.05], [-0.9, 2.17, 20.12], [-2.7, 0.58, 20.42], [-0.9, 3.83, 23.02], [-2.7, 2.24, 23.31], [-0.9, 0.03, 25.38], [-2.7, 1.63, 25.68], [-0.86, 2.82, 28.3], [-2.71, 4.39, 28.57], [-0.96, 2.2, 30.71], [-2.71, 0.53, 30.91], [-15.31, 2.65, 7.13], [-17.11, 4.25, 7.44], [-15.31, 2.06, 9.47], [-17.11, 0.46, 9.78], [-15.31, 3.83, 12.5], [-17.11, 2.24, 12.79], [-15.31, 0.03, 14.86], [-17.11, 1.63, 15.16], [-15.31, 2.78, 17.76], [-17.11, 4.38, 18.05], [-15.31, 2.17, 20.12], [-17.11, 0.58, 20.42], [-15.31, 3.83, 23.02], [-17.11, 2.24, 23.31], [-15.31, 0.03, 25.38], [-17.11, 1.63, 25.68], [-15.26, 2.92, 28.44], [-17.11, 4.45, 28.56], [-15.41, 2.36, 31.07], [-17.15, 0.6, 31.02], [-0.36, 0.7, 43.06], [-2.61, 2.9, 43.29], [-2.6, 2.9, 40.16], [-0.36, 0.7, 40.09], [-0.35, 0.7, 37.02], [-2.6, 2.91, 37.0], [-2.61, 2.97, 33.87], [-0.34, 0.68, 33.94], [-13.87, 0.7, 43.06], [-16.12, 2.9, 43.29], [-16.11, 2.9, 40.16], [-13.86, 0.7, 40.09], [-13.86, 0.69, 37.07], [-16.11, 2.89, 37.03], [-16.1, 2.82, 33.91], [-13.86, 0.57, 34.02], [-9.37, 0.7, 43.06], [-11.62, 2.9, 43.29], [-11.61, 2.9, 40.16], [-9.36, 0.7, 40.09], [-9.35, 0.69, 37.06], [-11.61, 2.89, 37.08], [-11.62, 2.74, 34.01], [-9.37, 0.59, 33.99], [-4.86, 0.7, 43.06], [-7.11, 2.9, 43.29], [-7.11, 2.9, 40.16], [-4.86, 0.7, 40.09], [-4.86, 0.7, 37.02], [-7.12, 2.9, 37.01], [-7.11, 2.87, 33.86], [-4.86, 0.7, 33.94]], "largest_force_eV_per_A": 0.029}, "notes_on_the_results": {"warnings": ["YSb has few states at its Fermi level, which its faces, strain or doping can therefore move, and it's calculated without spin–orbit coupling."]}, "run_times": ["structure search with the learned potential PET-MAD and D3 (132 atoms): 199 s on 16 vCPUs (AMD EPYC).", "r²SCAN+rVV10 potentials and edges of a bulk crystal in our DFT code (8 atoms): 6 s on 16 vCPUs (Intel Xeon).", "HSE06 band edges of a bulk crystal in our DFT code (8 atoms): 6 s on 16 vCPUs (AMD EPYC).", "r²SCAN+rVV10 relaxation of a slab in our DFT code, 3 runs (32 to 132 atoms): 80 to 482 s each on 16 vCPUs (AMD EPYC, Intel Xeon).", "r²SCAN+rVV10 single point of a slab in our DFT code, 2 runs (100 to 132 atoms): 215 to 278 s each on 60 vCPUs (AMD EPYC, Intel Xeon).", "r²SCAN+rVV10 single point of a slab in our DFT code (32 atoms): 59 s on 16 vCPUs (AMD EPYC)."]}